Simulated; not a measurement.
{"material": "Fm-3m PbF₂(111) on P6₃/mmc SrCuAs(0001)", "family": "junctions of semiconductors and insulators", "design": {"substrate": "SrCuAs", "film": "PbF2", "fit": 1}, "method": "One abrupt interface between two stoichiometric slabs in vacuum, at 0 K, with the film strained to the substrate. Indices are on the axes of each space group's standard setting. Each crystal was relaxed beforehand in r²SCAN+rVV10 in VASP. The learned potential PET-MAD ranked its faces and endings, and with D3 chose the arrangement, and but for magnetic metals and some other magnets set the film's thinning and inner displacements and each slab's far face, which DFT holds as they are. r²SCAN+rVV10 in our DFT code (PAW, 480 eV, dipole correction) relaxed up to 6 Å on each side of the interface, and the same atoms of each slab alone, for up to three pairs of endings. The values are those of the pair with the highest work of separation less the cost of its two cuts, which is the potential's less what the bare slabs gain in DFT. Band edges are those of the unstrained bulk crystals in HSE06, plus any spin–orbit shift, lined up by the atoms' potentials in each slab's middle, and followed to the interface along any field there. The spin–orbit shifts of SrCuAs and PbF₂ are HSE06's own, on that build. They're how far the whole zone's edges move, against the mean potential, when the coupling is turned on.", "check_against_measurements": {"summary": "The valence offsets were compared with published measurements on 103 pairs, whatever face was measured, and the conduction offsets on 40, many of them derived from measured gaps. They were 0.91 and 0.93 eV off (root mean square). Half of the valence offsets were within 0.38 eV, but 19 missed by over 1 eV, and the worst by 3.9 eV. Sorted afterwards, those with a face that is said to be made neutral by a partly filled plane, or with a warning of a field, did no better than predicting no change, and those with a gap of over 6 eV were about 1.2 eV off. The work and the dipole are unchecked. About a fifth of the library was added after this comparison: most of its magnets, ordered alloys and semimetals, every crystal of over 24 atoms, and those with Pr, Nd or a noble gas.", "properties": {"valence offset": {"bar": "missed, with a mean error in a change of 0.92 eV, against a bar of 0.35 and 1.76 for predicting no change", "least_change_taken_as_resolved": "0.95 eV"}, "conduction offset": {"bar": "missed, with a mean error in a change of 0.70 eV, against a bar of 0.35 and 1.42 for predicting no change", "least_change_taken_as_resolved": "0.95 eV"}}}, "known_limit": "Our DFT code often warns that a k-mesh, which is shifted off Γ, lacks the crystal's symmetry. For 107 bulk crystals with that warning, the HSE06 gaps were within 0.1 eV of VASP's. Its effect on the slabs is untested.", "warnings": ["Nothing tests how far the two crystals would react in time, or whether this interface could be grown. Other faces, endings or oxygen contents can give very different values."], "caution": "Some of these results are doubtful; see the notes after them.", "substrate": {"formula": "SrCuAs", "space_group": "P6_3/mmc", "lattice_lengths_A": [4.242, 4.242, 8.512], "face": "(0001)", "cells_in_the_ending": 2, "outer_planes_before_relaxing": "Sr, Cu₂As₂ at 2.1 Å", "on_the_relaxed_bare_face": "each element's outermost atom lies at a depth of 0.0 Å for Sr, 1.6 Å for As and 1.6 Å for Cu", "hse06_gap_eV": 0.5, "r2scan_rvv10_gap_without_spin_orbit_coupling_eV": 0.11, "spin_orbit_coupling_included": true, "bare_ionisation_energy_eV": 1.86, "bare_electron_affinity_eV": 1.36}, "film": {"formula": "PbF2", "space_group": "Fm-3m", "lattice_lengths_A": [5.894, 5.894, 5.894], "face": "(111)", "cells_in_the_ending": 1, "outer_planes_before_relaxing": "F, Pb at 0.9 Å, F at 1.7 Å", "on_the_relaxed_bare_face": "each element's outermost atom lies at a depth of 0.0 Å for F and 0.5 Å for Pb", "note": "The lattice lengths are the unstrained crystal's, and the bare levels the strained film's.", "hse06_gap_eV": 5.32, "r2scan_rvv10_gap_without_spin_orbit_coupling_eV": 4.88, "spin_orbit_coupling_included": true, "bare_ionisation_energy_eV": 7.32, "bare_electron_affinity_eV": 2.0}, "fit": "2 cells of PbF₂(111) on 2 of SrCuAs(0001), with [10-1] along [2-1-10], in 31.2 Å² and 72 atoms; the film is strained by +1.8% and +1.8% in the plane and −1.9% along its normal", "values": {"valence_offset_eV": -4.42, "conduction_offset_eV": 0.4, "work_of_separation_J_per_m2": 1.0, "shortest_distance_across_A": 2.35, "interface_dipole_eV": 1.05, "alignment": "straddling (type I), with the lower conduction edge in SrCuAs and the higher valence edge in SrCuAs"}, "standard_errors": {}, "definitions": {"valence_offset_eV": "The film's valence edge less the substrate's.", "conduction_offset_eV": "The film's conduction edge less the substrate's.", "work_of_separation_J_per_m2": "The energy to part the interface into two relaxed slabs, with the film still strained.", "shortest_distance_across_A": "The shortest distance between an atom of the substrate and one of the film.", "interface_dipole_eV": "How far joining raises the film's levels against the substrate's, from where a common vacuum level puts them."}, "search": ["the learned potential PET-MAD, with D3's dispersion, relaxed 32 placings, and has a work of separation of 1.11 J/m² for this one", "SrCuAs(0001) is made neutral by a partly filled outer plane, and ends, before relaxing and in 2 cells of its face, in Sr, Cu₂As₂ at 2.1 Å", "PbF₂ ends, before relaxing and in one cell of its face, in F, Pb at 0.9 Å, F at 1.7 Å"], "other_endings": [], "bonding": "shortest distance across 2.35 Å (F–Sr, the film's atom first); contacts within 1.17 times their covalent radii and 0.7 Å of both atoms' shortest: F–Sr 9.6 per nm² at 2.35–2.48 Å, Pb–As 3.2 per nm² at 2.96 Å, Pb–Cu 3.2 per nm² at 2.99 Å", "structure": {"cell_A": [[-2.121, 3.674, 0.0], [-6.363, -3.674, 0.0], [0.0, 0.0, 60.48]], "symbols": "Sr Cu As Cu As Sr Sr Cu As Cu As Sr Sr Cu As Cu As Sr Sr Cu As Cu As Sr Sr Cu As Cu As Sr Sr Cu As Cu As Sr F Pb F F Pb F F Pb F F Pb F F Pb F F Pb F F Pb F F Pb F F Pb F F Pb F F Pb F F Pb F", "substrate_atoms": 36, "positions_from_the_learned_potential_A": [[-6.3, -3.64, 7.85], [-4.3, 2.42, 9.54], [-2.15, 1.21, 9.52], [-6.31, -1.19, 9.68], [-4.24, -2.44, 9.66], [-0.01, -0.01, 11.74], [-4.23, 0.01, 11.71], [-2.12, 1.22, 13.84], [-4.24, 2.45, 13.84], [-4.24, -2.45, 13.84], [-6.36, -1.22, 13.84], [0.0, 0.0, 15.96], [-4.24, -0.0, 15.96], [-4.24, 2.45, 18.09], [-2.12, 1.22, 18.09], [-6.36, -1.22, 18.09], [-4.24, -2.45, 18.09], [0.0, 0.0, 20.22], [-4.24, -0.0, 20.22], [-2.12, 1.22, 22.35], [-4.24, 2.45, 22.35], [-4.24, -2.45, 22.35], [-6.36, -1.22, 22.35], [0.0, 0.0, 24.48], [-4.24, -0.0, 24.48], [-4.24, 2.45, 26.61], [-2.12, 1.22, 26.61], [-6.36, -1.22, 26.61], [-4.24, -2.45, 26.61], [-2.13, 3.67, 28.76], [-4.24, 0.01, 28.72], [-2.09, 1.24, 30.85], [-2.11, -1.22, 30.72], [-6.38, 1.21, 30.79], [-6.38, -1.23, 30.87], [-4.17, 0.04, 32.79], [-2.92, -1.68, 52.63], [-2.93, 0.76, 52.07], [-0.8, -0.45, 51.18], [-2.93, 0.77, 49.66], [-0.81, -0.46, 48.75], [-2.93, -1.68, 47.92], [-0.81, -0.46, 46.2], [-2.93, -1.68, 45.39], [-2.93, 0.77, 44.58], [-2.93, -1.68, 42.86], [-2.93, 0.76, 42.05], [-0.81, -0.46, 41.24], [-2.93, 0.77, 39.52], [-0.69, -0.39, 38.86], [-2.98, -1.72, 38.01], [-0.13, -0.04, 34.61], [-2.28, -1.32, 35.75], [-2.6, 0.99, 34.25], [-7.16, -1.68, 52.63], [-5.05, -2.91, 52.07], [-5.04, -0.45, 51.18], [-5.05, -2.91, 49.66], [-5.05, -0.46, 48.75], [-7.17, -1.68, 47.92], [-5.05, -0.46, 46.2], [-7.17, -1.68, 45.39], [-5.05, -2.91, 44.58], [-7.17, -1.68, 42.86], [-5.05, -2.91, 42.05], [-5.05, -0.46, 41.24], [-5.05, -2.91, 39.52], [-5.05, -0.46, 38.71], [-7.18, -1.68, 38.09], [-4.36, -0.05, 36.02], [-7.02, -1.57, 33.83], [-3.54, -2.04, 33.96]], "relaxed_positions_A": [[-6.3, -3.64, 7.85], [-4.3, 2.42, 9.54], [-2.15, 1.21, 9.52], [-6.31, -1.19, 9.68], [-4.24, -2.44, 9.66], [-0.01, -0.01, 11.74], [-4.23, 0.01, 11.71], [-2.12, 1.22, 13.84], [-4.24, 2.45, 13.84], [-4.24, -2.45, 13.84], [-6.36, -1.22, 13.84], [0.0, 0.0, 15.96], [-4.24, 0.0, 15.96], [-4.24, 2.45, 18.09], [-2.12, 1.22, 18.09], [-6.36, -1.22, 18.09], [-4.24, -2.45, 18.09], [0.0, 0.0, 20.22], [-4.24, 0.0, 20.22], [-2.12, 1.22, 22.35], [-4.24, 2.45, 22.35], [-4.24, -2.45, 22.35], [-6.36, -1.22, 22.35], [0.0, 0.0, 24.48], [-4.24, 0.0, 24.48], [-4.24, 2.45, 26.61], [-2.12, 1.22, 26.61], [-6.36, -1.22, 26.61], [-4.24, -2.45, 26.61], [-2.13, 3.67, 28.73], [-4.22, 0.02, 28.72], [-2.1, 1.24, 30.98], [-2.09, -1.2, 30.83], [-6.38, 1.22, 30.82], [-6.35, -1.22, 30.77], [-4.24, 0.01, 32.85], [-2.87, -1.65, 52.71], [-2.88, 0.79, 52.15], [-0.75, -0.43, 51.26], [-2.88, 0.8, 49.74], [-0.76, -0.43, 48.83], [-2.88, -1.65, 48.0], [-0.76, -0.43, 46.28], [-2.88, -1.66, 45.47], [-2.88, 0.8, 44.66], [-2.88, -1.65, 42.94], [-2.88, 0.79, 42.13], [-0.76, -0.43, 41.32], [-2.88, 0.8, 39.6], [-0.63, -0.35, 38.9], [-2.9, -1.66, 38.15], [-0.35, -0.19, 34.28], [-2.21, -1.27, 35.77], [-2.74, 0.88, 34.44], [-7.12, -1.65, 52.71], [-5.01, -2.88, 52.15], [-4.99, -0.43, 51.26], [-5.0, -2.88, 49.74], [-5.01, -0.43, 48.83], [-7.12, -1.65, 48.0], [-5.0, -0.43, 46.28], [-7.12, -1.66, 45.47], [-5.0, -2.88, 44.66], [-7.12, -1.65, 42.94], [-5.0, -2.88, 42.13], [-5.0, -0.43, 41.32], [-5.0, -2.88, 39.6], [-4.96, -0.4, 38.68], [-7.16, -1.67, 38.12], [-4.33, -0.04, 36.28], [-7.17, -1.68, 33.57], [-3.52, -2.03, 34.07]], "largest_force_eV_per_A": 0.068}, "notes_on_the_results": {"warnings": ["Alone, the slab of SrCuAs has states deep in its gap, as a face that isn't fully reconstructed does. Its bare levels, the dipole and the work may therefore be far from a real surface's, and so may the line-up where the crystals hardly bond.", "The joined cell has next to no gap in r²SCAN, so the offsets depend on how the states there are filled.", "The joined cell has rearranged, moving an atom of F in PbF₂ by 2.0 Å, and another search could end elsewhere.", "The crystals have begun to react or mix, and the values include that. These atoms have lost at least half of their shortest bonds to their own crystal, and are bonded to the other: 1 Pb of PbF₂ (from F to As) and 1 F of PbF₂ (from Pb to Sr).", "The comparison with measurements had no search of the whole zone, and took every spin–orbit shift from r²SCAN, so it doesn't test how the edges of SrCuAs and PbF₂ are found here."]}, "run_times": ["structure search with the learned potential PET-MAD and D3 (72 atoms): 267 s on 16 vCPUs (AMD EPYC).", "r²SCAN+rVV10 potentials and edges of a bulk crystal in our DFT code, 2 runs (3 to 6 atoms): 5 to 8 s each on 16 vCPUs (AMD EPYC).", "HSE06 band edges of a bulk crystal in our DFT code, 2 runs (3 to 6 atoms): 6 to 10 s each on 16 vCPUs (AMD EPYC).", "r²SCAN+rVV10 relaxation of a slab in our DFT code, 2 runs (36 to 72 atoms): 33 to 201 s each on 16 vCPUs (AMD EPYC).", "r²SCAN+rVV10 single point of a slab in our DFT code, 2 runs (36 to 72 atoms): 237 to 435 s each on 16 vCPUs (AMD EPYC).", "r²SCAN+rVV10 relaxation of a slab in our DFT code (36 atoms): 81 s on 16 vCPUs (AMD EPYC).", "r²SCAN+rVV10 single point of a slab in our DFT code (36 atoms): 53 s on 16 vCPUs (Intel Xeon).", "HSE06 band edges of SrCuAs, at listed points and over the zone, in our DFT code (6 atoms): 15 s on 16 vCPUs (AMD EPYC).", "HSE06 band edges of SrCuAs over the zone, without and with spin–orbit coupling, each started from r²SCAN, in our DFT code (6 atoms): 135 s on 16 vCPUs (Intel Xeon).", "HSE06 band edges of PbF₂, at listed points and over the zone, in our DFT code (3 atoms): 8 s on 16 vCPUs (AMD EPYC).", "HSE06 band edges of PbF₂ over the zone, without and with spin–orbit coupling, each started from r²SCAN, in our DFT code (3 atoms): 28 s on 16 vCPUs (Intel Xeon)."]}